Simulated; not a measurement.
{"subject": "Segregation of P to the Σ5 (001) twist boundary of Mo (bcc)", "series": ["Guests at the Σ5 (001) twist boundary of Mo (bcc), in which the guest changes", "P at the grain boundaries of Mo (bcc), in which the boundary changes", "P at the Σ5 (001) twist boundary of bcc metals, in which the host changes"], "method": "Plane-wave PAW r²SCAN, at a cutoff of 450 eV, with no spin–orbit coupling, zero-point energy or entropy. The periodic cell has 164 sites and one guest for every 0.99 nm² of the boundary, 10.0 Å from its images. Its size is fixed, and its second boundary, whose atoms are held, is 13.1 Å away. The learned potential PET-MAD proposed forms at the boundary from 76 starts. r²SCAN relaxed 7 of those forms, mostly the likeliest to be lowest. The perfect crystal, in a cell of 128 sites, was searched likewise. The starts had the guest both on sites and in holes, and an atom that it replaces goes to the perfect crystal. The boundary has more symmetry than the whole cell, so some of the forms that were relaxed may be near copies. Only the lowest of any that match is listed. A guest beside a vacancy wasn't tried, and a large one may lie lower there. Relaxations ran to 0.015 eV/Å, looser than the program's default, on 4 k-points with a Gaussian smearing of 0.25 eV. Each energy is a single point on 22 k-points, at a smearing of 0.15 eV, with a search for lower electronic states, extrapolated to no smearing. In those the program solves a few k-points and interpolates to the rest, which isn't its default, and the search's trials take a coarser mesh. The other cells' meshes are about as dense. The other methods are such single points on r²SCAN's lowest structures, scaled to their own volume of Mo: PBEsol (300 eV, lengths × 0.9932) and RPBE (300 eV, lengths × 1.008). Neighbours are an element's atoms up to 1.25 times as far as its nearest. A segregation energy is a form's energy less that of the guest's lowest form in the perfect crystal, so a negative one means that the boundary binds it. Whether the guest would dissolve or precipitate isn't tested.", "known_errors": "In our tests on 14 cases in metals, twice the area moved the lowest segregation energy by 0.04 eV on average (6% of the mean size, and at most 0.20 eV), and the change in the work of separation by 0.05 eV on average (5% of the mean size, and at most 0.39 eV). Harder searches on other potentials found a form over 0.05 eV lower, in the bulk or at the boundary, in none of 40 random cases, and on the faces in 1 of 40.", "lab_check": "This sort missed its lab check, of segregation energies in metals. Differences between guests' enthalpies in one metal were off by 0.43 eV, or 139% of their measured size. The median of three of our higher-energy boundaries stood for a polycrystal. Ours is the lowest site's energy at 0 K, while a measurement is made hot, and averages over many sites.", "clean_boundary": {"method": "r²SCAN", "crystal": "bcc", "sigma": 5, "disorientation_deg": 36.87, "energy_J_m2": 2.285, "excess_volume_A": 0.18, "work_of_separation_J_m2": 4.71, "roomiest_hole_radius_A": 2.09, "roomiest_hole_radius_in_the_bulk_A": 1.76, "repeat_in_coincidence_cells": 1, "found_by": "A search of 1,030 trials on interatomic potentials, ranked by the learned PET-MAD, varied the grains' slide, the boundary's number of atoms and its repeat, at the crystal's composition. r²SCAN relaxed the lowest candidates, and this is the lowest of those that ended soundly, or the simplest that ties with it. Another form lies within 3% of its energy."}, "in_the_perfect_crystal": [{"form": "in place of Mo", "r²SCAN": {"site_without_the_guest": {"neighbours": "14 Mo at a mean 2.91 Å", "Voronoi_volume_A3": 15.6}, "guest_to_neighbours_A": {"Mo": [2.72, 2.72, 2.72, 2.72, 2.72, 2.72, 2.72, 2.72, 3.14, 3.14, 3.14, 3.14, 3.14, 3.14]}, "guest_Voronoi_volume_A3": 15.5, "largest_move_of_the_host_A": 0.01, "guest_Bader_charge_e": -1.04}}], "at_the_boundary": [{"form": "in place of Mo, 0.4 Å from the plane", "r²SCAN": {"site_without_the_guest": {"neighbours": "10 Mo at a mean 2.78 Å", "Voronoi_volume_A3": 15.8}, "guest_off_that_site_A": 0.33, "guest_to_neighbours_A": {"Mo": [2.5, 2.52, 2.53, 2.55, 2.58, 2.65, 2.66, 2.78, 2.82, 2.88]}, "guest_Voronoi_volume_A3": 14.3, "largest_move_of_the_host_A": 0.32, "guest_Bader_charge_e": -1.13, "segregation_energy_eV": -1.78}}, {"form": "interstitial, 0.4 Å from the plane", "r²SCAN": {"nearest_site_of_the_clean_cell_A": 1.85, "guest_to_neighbours_A": {"Mo": [2.33, 2.33, 2.37, 2.37, 2.42, 2.42, 2.42]}, "guest_Voronoi_volume_A3": 12.6, "largest_move_of_the_host_A": 0.55, "guest_Bader_charge_e": -1.14, "segregation_energy_eV": -1.63}}, {"form": "in place of Mo, 1.9 Å from the plane", "r²SCAN": {"site_without_the_guest": {"neighbours": "11 Mo at a mean 2.83 Å", "Voronoi_volume_A3": 15.9}, "guest_off_that_site_A": 0.32, "guest_to_neighbours_A": {"Mo": [2.44, 2.47, 2.54, 2.6, 2.64, 2.75, 2.79, 2.8, 2.94, 2.94, 3.03]}, "guest_Voronoi_volume_A3": 14.2, "largest_move_of_the_host_A": 0.88, "guest_Bader_charge_e": -1.1, "segregation_energy_eV": -1.33}}, {"form": "in place of Mo, 1.9 Å from the plane (the tightest site)", "r²SCAN": {"site_without_the_guest": {"neighbours": "13 Mo at a mean 2.87 Å", "Voronoi_volume_A3": 15.3}, "guest_to_neighbours_A": {"Mo": [2.58, 2.58, 2.59, 2.6, 2.63, 2.64, 2.65, 2.66, 2.9, 3.06, 3.09]}, "guest_Voronoi_volume_A3": 14.3, "largest_move_of_the_host_A": 0.46, "guest_Bader_charge_e": -1.11, "segregation_energy_eV": -1.16}}, {"form": "in place of Mo, 0.5 Å from the plane (the roomiest site)", "r²SCAN": {"site_without_the_guest": {"neighbours": "12 Mo at a mean 2.93 Å", "Voronoi_volume_A3": 17.3}, "guest_off_that_site_A": 0.8, "guest_to_neighbours_A": {"Mo": [2.44, 2.51, 2.58, 2.62, 2.63, 2.68, 2.86, 3.0]}, "guest_Voronoi_volume_A3": 16.1, "largest_move_of_the_host_A": 0.21, "guest_Bader_charge_e": -1.0, "segregation_energy_eV": -0.65}}], "lowest_form": {"segregation_energy_eV": {"r²SCAN": -1.78, "PBEsol": -1.51, "RPBE": -1.58}, "agreement": "The methods agree on the sign. In r²SCAN, PBEsol and RPBE the boundary binds the guest. They span 0.27 eV, or 15% of the largest."}, "cohesion": {"method": "The cell is parted at the weakest cut that was found for the clean boundary (others may be as weak) by 13 Å of vacuum, with a dipole correction, and relaxed. The change in the work of separation is the guest's energy on the faces less that in its lowest form at the boundary (Rice and Wang's measure), so a positive one strengthens it and a negative one embrittles it. This is ideal brittle parting, with no plasticity, and it matters only as far as the guest gathers there. r²SCAN relaxed 4 of the potential's forms on the faces.", "lab_check": "This sort passed its lab check, of the sign of a guest's effect on cohesion in metals. Most of those measurements are loose, and the size of the change is unchecked.", "doubts": ["Some of these results are doubtful; see the notes after them."], "with_the_guest_in_its_lowest_form_on_or_just_under_either_face": {"form": "in place of Mo, 0.3 Å beneath the outermost plane of a face", "r²SCAN": {"site_without_the_guest": {"neighbours": "5 Mo at a mean 2.61 Å"}, "guest_to_neighbours_A": {"Mo": [2.48, 2.48, 2.48, 2.48, 2.6]}, "largest_move_of_the_host_A": 0.49, "guest_Bader_charge_e": -1.05, "change_in_work_function_eV": 0.33, "segregation_energy_eV": -3.81}, "change_in_work_of_separation_eV_per_guest": {"r²SCAN": -2.03, "PBEsol": -1.96, "RPBE": -1.93}, "at_this_coverage": {"r²SCAN": {"J_m2": -0.33, "percent_of_the_clean_work": -7.0}}, "agreement": "The methods agree on the sign. In r²SCAN, PBEsol and RPBE it lowers the work of separation of the boundary. They span 0.10 eV, or 5% of the largest."}, "with_the_guest_left_where_that_cut_finds_it": {"form": "1.1 Å beyond the outermost plane of a face, with one Mo site left empty on the other face", "r²SCAN": {"site_without_the_guest": {"neighbours": "5 Mo at a mean 2.67 Å"}, "guest_to_neighbours_A": {"Mo": [2.47, 2.48, 2.49, 2.49, 2.58]}, "largest_move_of_the_host_A": 0.45, "guest_Bader_charge_e": -1.05, "change_in_work_function_eV": 0.03, "segregation_energy_eV": -2.79}, "change_in_work_of_separation_eV_per_guest": {"r²SCAN": -1.01, "PBEsol": -0.94, "RPBE": -1.05}, "at_this_coverage": {"r²SCAN": {"J_m2": -0.16, "percent_of_the_clean_work": -3.5}}, "agreement": "The methods agree on the sign. In r²SCAN, PBEsol and RPBE it lowers the work of this parting, which isn't the easiest. They span 0.11 eV, or 10% of the largest."}, "notes_on_the_results": {"doubts": ["The host's moves on the faces count from a stored cell, which moves by up to 0.5 Å with no guest."]}}, "structure": {"about": "The lowest form at the boundary, relaxed in r²SCAN, in Å, from the guest outwards. The boundary is normal to z.", "cell": [[9.964, 0.0, 0.0], [0.0, 9.964, 0.0], [-1.984, 1.984, 26.197]], "atoms": "P 0.00 0.00 0.00; Mo 0.98 -2.01 -1.13; Mo 0.34 0.48 2.45; Mo -1.82 1.46 0.97; Mo 1.87 1.05 -1.39; Mo -2.21 -0.77 -1.08; Mo -0.97 2.08 -1.32; Mo 2.52 -0.44 0.73; Mo 0.98 2.52 0.64; Mo -0.13 0.00 -2.82; Mo -1.13 -2.63 0.28; Mo -2.60 -0.63 2.41; Mo 1.24 -2.45 2.40; Mo 2.85 -0.97 -2.83; Mo -1.11 -2.91 -2.79; Mo 0.90 3.04 -2.84; Mo -0.67 -1.53 3.96; Mo -0.66 3.45 2.51; Mo -3.12 1.01 -2.81; Mo 3.27 1.39 2.52; Mo 3.80 2.25 0.18; Mo -4.44 0.42 0.97; Mo -1.69 1.45 4.00; Mo 2.32 -0.54 4.00; Mo 0.59 -4.56 0.98; Mo 3.10 -3.44 0.95; Mo -1.72 -3.62 2.51; Mo -4.02 -2.43 0.62; Mo 1.31 2.46 3.98; Mo 0.87 -1.98 -4.35; Mo 1.87 1.03 -4.42; Mo -2.12 -0.96 -4.34; Mo 4.76 -0.07 -1.34; Mo -3.91 2.83 -1.11; Mo -1.12 2.03 -4.39; Mo -2.24 4.45 0.65; Mo 2.68 4.16 -1.12; Mo 3.97 -2.90 -1.32; Mo -3.75 2.58 2.31; Mo -3.07 -3.93 -1.31; Mo -0.23 -4.99 -1.32; Mo 1.86 -3.94 -2.79; Mo 4.29 -1.51 2.49; Mo 3.88 2.06 -2.80; Mo -4.08 -1.97 -2.80; Mo -2.13 4.02 -2.80; Mo 2.48 4.32 2.32; Mo 0.34 0.47 5.56; Mo -0.13 0.02 -5.94; Mo -3.66 -2.50 4.01; Mo 0.37 -4.52 4.00; Mo -4.62 0.47 4.00; Mo -2.64 -0.52 5.56; Mo 1.33 -2.51 5.56; Mo 3.29 -3.51 4.00; Mo -2.65 4.43 4.00; Mo 4.85 0.02 -4.39; Mo 3.86 -2.97 -4.38; Mo 2.87 4.02 -4.35; Mo -0.66 3.45 5.58; Mo -0.13 -4.95 -4.39; Mo 3.32 1.46 5.59; Mo -3.12 -3.95 -4.38; Mo 2.86 -0.97 -5.96; Mo -4.10 3.01 -4.33; Mo 0.87 3.01 -5.96; Mo -1.13 -2.97 -5.94; Mo -3.12 1.02 -5.94; Mo -1.65 -3.52 5.59; Mo 4.92 4.72 0.19; Mo 4.32 3.46 4.00; Mo -4.59 -4.41 2.53; Mo -3.65 2.47 5.54; Mo 4.32 -1.52 5.59; Mo -0.65 -1.52 7.13; Mo 3.86 2.02 -5.94; Mo 1.86 -3.96 -5.94; Mo -1.65 1.48 7.14; Mo -2.13 4.01 -5.95; Mo 2.35 4.45 5.54; Mo -4.11 -1.97 -5.94; Mo 4.85 -4.99 -2.78; Mo 2.34 -0.52 7.15; Mo 1.34 2.47 7.14; Mo 0.86 -1.98 -7.50; Mo 1.85 1.02 -7.56; Mo -2.12 -0.98 -7.50; Mo -1.14 2.01 -7.51; Mo -3.64 -2.51 7.15; Mo -4.64 0.48 7.15; Mo -4.64 -4.51 5.58; Mo 3.33 -3.51 7.14; Mo 0.35 0.48 8.70; Mo -2.64 4.46 7.15; Mo 3.84 -2.97 -7.51; Mo 2.86 4.00 -7.50; Mo 4.85 0.00 -7.55; Mo 0.34 5.46 7.15; Mo 4.33 3.47 7.14; Mo -0.14 -4.97 -7.55; Mo -4.12 3.01 -7.49; Mo -3.13 -3.96 -7.55; Mo -0.12 0.01 -9.08; Mo -2.64 -0.51 8.71; Mo 4.85 -4.96 -5.93; Mo 1.34 -2.51 8.70; Mo -0.64 3.47 8.75; Mo 3.33 1.48 8.75; Mo -1.65 -3.50 8.75; Mo 2.85 -0.95 -9.10; Mo 0.85 3.00 -9.09; Mo -1.14 -3.02 -9.10; Mo -3.15 1.01 -9.08; Mo -3.64 2.47 8.69; Mo 2.34 4.47 8.70; Mo 3.84 1.97 -9.10; Mo 1.83 -3.97 -9.08; Mo -4.13 -1.98 -9.09; Mo -2.13 4.03 -9.10; Mo -0.64 -1.53 10.28; Mo -5.62 -1.51 8.75; Mo -1.64 1.50 10.28; Mo 2.38 -0.50 10.30; Mo 1.35 2.48 10.28; Mo 0.85 -1.99 -10.55; Mo -2.04 -0.93 -10.58; Mo -1.25 1.93 -10.58; Mo 1.69 1.15 -10.77; Mo -3.63 -2.50 10.29; Mo -4.64 5.46 8.71; Mo -4.67 0.48 10.30; Mo 3.34 -3.48 10.28; Mo 4.86 -4.97 -9.08; Mo -2.60 4.48 10.30; Mo 3.73 -3.05 -10.58; Mo 0.31 5.46 10.30; Mo 2.94 4.05 -10.58; Mo -4.13 2.99 -10.55; Mo 0.29 0.39 11.77; Mo 4.99 -0.15 -10.77; Mo -3.29 -3.83 -10.77; Mo 0.00 -5.13 -10.77; Mo -2.57 -0.40 11.77; Mo 1.35 -2.50 11.75; Mo -5.62 3.46 10.28; Mo -0.49 3.33 11.97; Mo 2.78 -0.75 -12.11; Mo 3.19 1.64 11.97; Mo -0.07 -0.42 -12.50; Mo -3.63 2.49 11.75; Mo -1.79 -3.34 11.97; Mo -1.09 -3.23 -12.11; Mo 3.90 1.75 -12.11; Mo 2.42 4.58 11.77; Mo -3.22 1.42 -12.50; Mo 1.76 -3.56 -12.50; Mo -0.40 2.43 -12.89; Mo -5.47 -1.65 11.97; Mo -2.89 -1.43 -12.89; Mo 2.09 3.55 -12.89; Mo -2.20 -5.73 -12.11; Mo -4.69 5.37 11.77; Mo 4.58 -2.55 -12.89; Mo 4.91 -5.40 -12.50"}, "run_times": ["relaxations with the learned potential PET-MAD, which propose the guest's sites, 3 runs (128 to 164 atoms): 111 to 415 s each on 16 vCPUs (AMD EPYC).", "r²SCAN relaxation, 4 runs (128 to 129 atoms): 177 to 320 s each on 8 vCPUs (AMD EPYC).", "r²SCAN single point, with a search for lower electronic states, in the DFT code, 9 runs (128 to 165 atoms): 340 to 2,131 s each on 16 vCPUs (AMD EPYC, Intel Xeon).", "r²SCAN single point, with a search for lower electronic states, in the DFT code, 2 runs (128 to 164 atoms): 34 to 82 s each on one H200.", "PBEsol stresses of the perfect crystal, for its lattice, in the DFT code (1 atoms): 5 s on 16 vCPUs (AMD EPYC).", "PBEsol single point, with a search for lower electronic states, in the DFT code, 3 runs (128 to 164 atoms): 23 to 29 s each on one H200.", "PBEsol single point, with a search for lower electronic states, in the DFT code (128 atoms): 144 s on 16 vCPUs (AMD EPYC).", "RPBE stresses of the perfect crystal, for its lattice, in the DFT code (1 atoms): 4 s on 16 vCPUs (AMD EPYC).", "RPBE single point, with a search for lower electronic states, in the DFT code, 3 runs (128 to 164 atoms): 16 to 32 s each on one H200.", "RPBE single point, with a search for lower electronic states, in the DFT code (128 atoms): 100 s on 16 vCPUs (AMD EPYC).", "r²SCAN relaxation, 6 runs (164 atoms): 398 to 2,260 s each on 16 vCPUs (AMD EPYC, Intel Xeon).", "r²SCAN relaxation, 13 runs (164 to 165 atoms): 14 to 36 s each on one H100.", "PBEsol single point, with a search for lower electronic states, in the DFT code, 3 runs (164 atoms): 28 to 31 s each on one H100.", "RPBE single point, with a search for lower electronic states, in the DFT code, 3 runs (164 atoms): 27 to 50 s each on one H100.", "r²SCAN relaxation (164 atoms): 37 s on one H200.", "r²SCAN single point, with a search for lower electronic states, in the DFT code, 2 runs (164 atoms): 86 to 94 s each on one H100."]}